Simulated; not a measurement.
{"property": "local vibrational modes of a defect", "host": "litharge-type SnO", "formula": "SnO", "defect": "a vacancy of Sn paired with an interstitial H", "symbol": "v_Sn–H_i", "charge": "-1", "space_group_of_the_host": "P4/nmm", "series": ["Local modes of an interstitial H paired with another defect, in litharge-type SnO", "Local modes of v_Sn–H_i in litharge-type SnO, by charge", "Local modes of v_Sn–H_i(-1) across hosts"], "method": "Every value is calculated by DFT, and not measured, in the plane-wave PAW program VASP 6.6.1, and is in the meta-GGA r²SCAN unless it's under another method's name. The cell has 72 sites, on the lattice of r²SCAN in our DFT code, with one mean-value k-point, a cutoff of 500 eV and the PAW files H_GW, O_GW_new and Sn_d. Its charge has a uniform background, and its forces no correction for that. Each run began with a rough one in PBEsol, from neutral atoms, whose mismatch in charge can set off a BRMIX warning there. The form and spin that it starts from were the lowest at this charge in HSE06, in a search of many sites, shapes and spins in our DFT code, on an earlier build, in which this charge is stable for some Fermi levels. That leaves out states whose carrier spreads into the host's bands. Such a search misses a lower form in about 4% of cases. r²SCAN relaxed that start, and moved the light atom (H#1) by ±0.02 Å along three axes. The other force constants began as the perfect supercell's in r²SCAN, with guessed springs for new bonds. Those that a local mode needs were then calculated, by further moves along it, until at least 95% of it lay along calculated moves. That analysis is by our own code. To compare methods, the screened hybrid HSE06 and the GGAs PBEsol and RPBE were each set to relax the defect in that cell, and to move it there along the highest of those modes, up to three (only the highest of a degenerate set), allowing for a small change in their shape. All keep that one lattice. Each method's own would change its values. A stretch's anharmonic levels solve Schrödinger's equation on r²SCAN's curve along that mode alone. That leaves out its coupling to bends, rotation and the neighbours' own motion, which matters most for H between two atoms or in a strong hydrogen bond. There is no dispersion term, spin–orbit coupling, temperature or zero-point expansion of the lattice.", "lab_check": "For modes of H, r²SCAN passed a check against 43 measured lines, mostly stretches, in Si, Ge, III–V and II–VI compounds and oxides. Taking the anharmonic fundamental where one is given, it was 3.3% off on average and 12% at worst, and its changes between defects in one host were 15% off, with the right sign in all 61 that were over 3%. Ten of those stretches have only a harmonic value, which was 5% too high on average. With the same anharmonic shifts, HSE06 was about 4% off (mostly too high), PBEsol 6% (mostly too low) and RPBE 3%. Over both H and heavier atoms, 45 isotope shifts were 4.6% off. Most of the measured lines were read in abstracts, reviews and tables, and no mode in a gap of the host's bands was among them.", "known_error": "In 95 defects in oxides, nitrides and other crystals with wide gaps, a cell of about twice this size changed local modes by 0.5% on average and 2.6% at most, but for one that relaxed otherwise. A 2×2×2 k-mesh changed those of about 120 defects by 0.2% on average and 3% at most. Harder PAW files at 950 eV changed 115 defects' modes by 0.5% on average and 7% at most. Moving every atom changed three defects' by at most 0.2%. A mode near a band's edge can count as local in one cell and not in another, and one can be missed if it's weakly localised, above all in a gap, or if it lies mostly on a displaced neighbour. Under 1,000 cm⁻¹ HSE06's values, which come from its forces, are now and then rough. ", "definitions": "A local mode here lies outside the perfect crystal's phonon bands (over 1% above their top, or in a gap and 2.5% clear of them), and has at least 30% of its kinetic energy on the light atoms and their neighbours. The defect's other atoms may have modes of their own, which are given apart, and only where they were calculated and lie over 2% above the bands. The point group is that of the atoms within about 3 Å of the defect, to 0.05 Å. Modes that it makes degenerate are given as one, at their mean, since the cell's shape and its k-points can split them, and can lower the point group too. Wavenumbers are harmonic unless they're called anharmonic, and are for each element's commonest isotope. Whether a mode shows in infrared absorption or Raman scattering isn't calculated. A light atom's force constants and own wavenumbers are with every other atom held, along its three principal axes, and aren't lines of a spectrum. Its quartiles are those of the wavenumbers among which its kinetic energy along that axis is shared once all atoms move. Inside the host's bands these are rough, since they rest mostly on the perfect crystal's force constants, and are no sharp lines. A small v is a vacancy.", "notes": ["The perfect host's force constants were calculated with the PAW file Sn_d_GW in place of Sn_d."], "structure_in_r²SCAN": {"shape": "One H lies between the sites, with 1 O at 0.97 Å. A 4-fold site of Sn is empty, 1.17 Å from the H.", "point_group": "C1, but within 0.15 Å of Cs", "atoms_Å": {"H#1": "0.000 0.000 0.000", "O#2": "-0.007 0.865 0.444", "O#3": "2.073 -0.937 0.584"}, "largest_force_left_eV/Å": 0.007}, "electrons_in_r²SCAN": {"net_spin_μB": 0, "least_gap_within_one_spin_at_the_k_point_eV": 0.99, "energies_of_other_net_spins_above_it_unrelaxed_eV": {"2 μB": 0.95}}, "top_of_the_host's_phonon_bands_in_r²SCAN": "535 cm⁻¹, from the force constants of a perfect cell of 120 sites. Those lack the long-range field of the longest longitudinal optical waves, which may lie higher, or in a gap. Without that field a gap among the optical bands can also close, and a mode in it then isn't listed.", "local_modes": [{"r²SCAN_wavenumber_cm⁻¹": 3649, "degeneracy": 1, "lies": "582% above the host's phonon bands", "motion": "It mainly stretches O#2–H#1.", "shares_of_its_kinetic_energy": {"H#1": 0.94, "O#2": 0.06}, "moves_for_a_longest_of_1": {"H#1": "0.01 -0.89 -0.47", "O#2": "0.00 0.06 0.03"}, "changes_of_bonds_with_those_moves": {"H#1–O#2": 1.06}, "direction_of_H#1's_move": "62° from the c axis", "isotopes_in_r²SCAN": [{"change": "D in place of H at H#1", "wavenumber_cm⁻¹": 2655, "shift_cm⁻¹": -994.0, "ratio_of_H's_to_D's": 1.374}, {"change": "¹⁸O in place of ¹⁶O at O#2", "wavenumber_cm⁻¹": 3638, "shift_cm⁻¹": -11.7}], "anharmonic_in_r²SCAN": {"fundamental_cm⁻¹": 3488, "change_from_the_harmonic_%": -4.4, "first_overtone_cm⁻¹": 6810, "fundamental_with_D_cm⁻¹": 2570, "ratio_of_H's_to_D's": 1.357, "change_in_O#2–H#1_in_Å_and_energy_in_eV": ["-0.251 2.892", "-0.126 0.499", "0.000 0.000", "0.126 0.278", "0.251 0.860", "0.377 1.520"]}, "by_method_cm⁻¹": {"r²SCAN": 3649, "HSE06": 3734, "PBEsol": 3507, "RPBE": 3571}, "methods'_range_as_%_of_their_mean": 6.3}, {"r²SCAN_wavenumber_cm⁻¹": 770, "degeneracy": 1, "lies": "44% above the host's phonon bands", "motion": "H#1 moves across its bond to O#2: a bend, or wag.", "shares_of_its_kinetic_energy": {"H#1": 0.9, "O#2": 0.09}, "moves_for_a_longest_of_1": {"H#1": "0.03 -0.44 0.90", "O#2": "0.00 0.06 -0.06"}, "direction_of_H#1's_move": "26° from the c axis", "isotopes_in_r²SCAN": [{"change": "D in place of H at H#1", "wavenumber_cm⁻¹": 580, "shift_cm⁻¹": -190.4, "ratio_of_H's_to_D's": 1.328}, {"change": "¹⁸O in place of ¹⁶O at O#2", "wavenumber_cm⁻¹": 766, "shift_cm⁻¹": -3.7}], "by_method_cm⁻¹": {"r²SCAN": 770, "HSE06": 783, "PBEsol": 762, "RPBE": 792}, "methods'_range_as_%_of_their_mean": 3.9}, {"r²SCAN_wavenumber_cm⁻¹": 729, "degeneracy": 1, "lies": "36% above the host's phonon bands", "motion": "H#1 moves across its bond to O#2: a bend, or wag.", "shares_of_its_kinetic_energy": {"H#1": 0.89, "O#2": 0.07}, "moves_for_a_longest_of_1": {"H#1": "1.00 0.02 -0.02", "O#2": "-0.07 0.00 0.00"}, "direction_of_H#1's_move": "89° from the c axis", "isotopes_in_r²SCAN": [{"change": "D in place of H at H#1", "wavenumber_cm⁻¹": 555, "shift_cm⁻¹": -173.7, "ratio_of_H's_to_D's": 1.313}, {"change": "¹⁸O in place of ¹⁶O at O#2", "wavenumber_cm⁻¹": 726, "shift_cm⁻¹": -2.6}], "by_method_cm⁻¹": {"r²SCAN": 729, "HSE06": 723, "PBEsol": 666, "RPBE": 679}, "methods'_range_as_%_of_their_mean": 8.9}], "light_atoms_in_r²SCAN": [{"atom": "H#1", "neighbours_Å": {"O#2": 0.972}, "nearest_N_O_or_F_that_it_faces": "O#3, at 2.35 Å from it and 2.76 Å from O#2, with an angle of 104° at the H", "principal_axes": [{"axis": "0.01 -0.88 -0.47", "force_constant_eV/Å²": 46.5, "own_wavenumber_cm⁻¹": 3543, "quartiles_cm⁻¹": [3650, 3650, 3650]}, {"axis": "0.00 -0.47 0.88", "force_constant_eV/Å²": 2.01, "own_wavenumber_cm⁻¹": 736, "quartiles_cm⁻¹": [770, 770, 770]}, {"axis": "1.00 0.00 0.01", "force_constant_eV/Å²": 1.8, "own_wavenumber_cm⁻¹": 697, "quartiles_cm⁻¹": [730, 730, 730]}], "harmonic_zero_point_energy_saved_by_D_meV": 87}], "bonds_by_method_Å": {"H#1–O#2": {"r²SCAN": 0.972, "HSE06": 0.968, "PBEsol": 0.986, "RPBE": 0.979}, "H#1···O#3": {"r²SCAN": 2.349, "HSE06": 2.363, "PBEsol": 2.311, "RPBE": 2.293}}, "host_crystal": {"primitive_cell_Å": ["3.8079 0.0000 0.0000", "0.0000 3.8079 0.0000", "0.0000 0.0000 4.9387"], "supercell_matrices": {"72 sites": [[-1, 1, -2], [3, 0, 0], [-1, -3, 0]]}}, "run_times": ["r²SCAN relaxation, force constants and local modes, in VASP, in the small cell (72 atoms): 3,852 s on 16 vCPUs (Intel Xeon).", "HSE06 relaxation and displacements, in VASP, in the small cell (72 atoms): 6,456 s on 32 vCPUs (AMD EPYC).", "PBEsol relaxation and displacements, in VASP, in the small cell (72 atoms): 871 s on 16 vCPUs (Intel Xeon).", "RPBE relaxation and displacements, in VASP, in the small cell (72 atoms): 705 s on 16 vCPUs (AMD EPYC).", "r²SCAN single point at another spin, in VASP, in the small cell (72 atoms): 392 s on 16 vCPUs (Intel Xeon)."]}